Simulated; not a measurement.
{"material": "amorphous Si₅₆Al₂₅Ta₁₉ oxynitride with 29% N", "family": "silicate, aluminate and oxynitride glasses", "design": {"Al": 25, "Mg": 0, "Sr": 0, "La": 0, "Y": 0, "Sc": 0, "Ta": 19, "Ti": 0, "nitrogen": 29}, "nominal_atomic_percent": {"Si": 20.58, "Al": 9.19, "Ta": 6.98, "O": 44.9, "N": 18.34}, "method": "One small cell of this glass, which a learned potential quenched from the melt. r²SCAN in the DFT code relaxed the atoms without spin, in a cell whose volume the potential had set, and HSE06 was run on the result. A gap lies between a cell's highest filled and lowest empty levels at Γ, so tail and defect states count. The formation energy is from the elements' crystals and O₂ and N₂ molecules, with no correction. The quench is many orders of magnitude faster than any real melt's, and the glass has no hydrogen or pores, so a deposited film may be denser or lighter. This composition may crystallise, unmix or lose nitrogen when it is really melted.", "check_against_measurements": "None of these values has been checked against measurements.", "atoms_in_the_cell": {"Al": 7, "N": 15, "O": 37, "Si": 17, "Ta": 6}, "shows_crystalline_order": false, "formation_energy_ev_per_atom": -2.309, "r2scan_gap_ev": 2.213, "hse06_gap_ev": 3.181, "relaxation": {"converged": true, "steps": 10, "energy_change_ev": -0.468, "largest_force_left_ev_per_angstrom": 0.057}, "structure_from_the_learned_potential": {"cubic_cell_side_angstrom": 10.343, "positions_angstrom": {"Al": [[9.252, 0.589, 2.913], [0.713, 0.64, 6.641], [0.005, 8.145, 9.961], [5.267, 4.307, 1.965], [0.495, 8.183, 2.221], [6.012, 2.462, 9.697], [6.341, 1.839, 2.069]], "N": [[3.124, 0.615, 1.312], [3.438, 9.345, 9.29], [7.997, 3.191, 5.815], [0.059, 6.944, 0.943], [6.098, 3.211, 7.986], [4.725, 0.784, 7.045], [7.303, 9.159, 7.402], [6.752, 5.459, 4.601], [7.042, 8.574, 4.917], [9.916, 4.032, 0.835], [0.494, 2.081, 5.488], [8.473, 0.679, 4.605], [9.438, 7.3, 5.708], [4.986, 2.729, 0.987], [0.31, 1.891, 2.675]], "O": [[8.813, 3.486, 8.54], [0.316, 5.343, 7.254], [9.589, 9.257, 2.747], [3.823, 1.75, 9.32], [1.979, 7.549, 6.248], [3.352, 3.302, 7.094], [2.112, 2.989, 0.713], [4.419, 9.19, 4.651], [4.027, 4.79, 3.043], [9.082, 5.831, 2.96], [9.365, 1.539, 10.129], [9.273, 0.831, 7.017], [0.333, 9.453, 5.783], [8.067, 5.799, 0.47], [6.916, 7.405, 2.237], [9.022, 7.355, 8.484], [7.373, 3.108, 0.35], [2.055, 0.513, 7.653], [2.676, 2.749, 4.006], [5.537, 5.625, 0.884], [5.364, 3.082, 5.408], [1.344, 4.465, 2.723], [4.512, 8.18, 7.123], [3.018, 5.922, 8.131], [7.855, 0.787, 1.729], [2.406, 5.114, 5.128], [1.203, 7.724, 3.765], [6.642, 7.715, 9.827], [1.196, 9.142, 0.704], [6.694, 0.777, 9.778], [3.519, 8.611, 1.826], [6.557, 3.311, 3.094], [5.366, 0.7, 2.974], [8.709, 9.344, 9.9], [1.07, 8.114, 8.601], [7.902, 5.441, 7.235], [2.206, 0.33, 4.056]], "Si": [[3.456, 2.073, 0.582], [8.139, 0.52, 0.087], [6.738, 6.665, 0.778], [7.736, 8.382, 8.834], [3.528, 0.468, 8.312], [4.904, 2.573, 6.889], [9.098, 1.878, 5.65], [1.367, 1.76, 4.036], [2.82, 9.47, 0.569], [8.898, 3.14, 10.131], [6.688, 3.774, 4.719], [2.654, 4.342, 3.678], [0.722, 7.912, 5.269], [7.646, 3.815, 7.439], [9.272, 6.306, 7.154], [0.818, 3.254, 1.72], [9.444, 5.654, 1.349]], "Ta": [[2.155, 4.77, 6.924], [3.779, 10.089, 3.078], [8.532, 9.418, 5.811], [2.791, 7.817, 7.983], [7.695, 6.86, 3.949], [5.535, 9.384, 6.207]]}}, "structure_relaxed_by_dft": {"cubic_cell_side_angstrom": 10.343, "positions_angstrom": {"Al": [[9.237, 0.635, 2.934], [0.722, 0.747, 6.681], [0.079, 7.971, 10.0], [5.249, 4.327, 1.903], [0.486, 8.216, 2.269], [5.957, 2.463, 9.706], [6.278, 1.81, 2.115]], "N": [[3.131, 0.553, 1.303], [3.388, 9.269, 9.24], [8.011, 3.293, 5.825], [0.039, 6.923, 1.084], [6.099, 3.194, 7.964], [4.754, 0.701, 7.054], [7.371, 9.218, 7.414], [6.652, 5.488, 4.605], [7.084, 8.628, 4.899], [9.866, 4.026, 0.87], [0.578, 2.225, 5.538], [8.522, 0.787, 4.633], [9.514, 7.394, 5.778], [4.943, 2.709, 1.018], [0.318, 1.926, 2.717]], "O": [[8.791, 3.535, 8.558], [0.309, 5.339, 7.203], [9.615, 9.307, 2.824], [3.858, 1.709, 9.333], [2.065, 7.853, 6.283], [3.378, 3.158, 6.975], [2.089, 2.956, 0.7], [4.416, 9.137, 4.703], [4.031, 4.871, 2.996], [8.946, 5.815, 2.996], [9.313, 1.578, 10.143], [9.304, 0.968, 7.039], [0.327, 9.596, 5.753], [8.064, 5.798, 0.465], [6.822, 7.358, 2.185], [9.135, 7.428, 8.549], [7.308, 3.156, 0.33], [2.047, 0.576, 7.705], [2.714, 2.796, 3.905], [5.501, 5.603, 0.76], [5.411, 2.98, 5.363], [1.343, 4.515, 2.655], [4.723, 8.019, 7.202], [3.019, 5.712, 7.804], [7.823, 0.818, 1.752], [2.323, 5.093, 5.07], [1.233, 7.8, 3.815], [6.664, 7.701, 9.771], [1.155, 9.122, 0.658], [6.656, 0.791, 9.793], [3.416, 8.546, 1.826], [6.559, 3.329, 3.079], [5.294, 0.668, 3.0], [8.673, 9.386, 9.96], [1.309, 7.57, 8.84], [7.926, 5.529, 7.296], [2.225, 0.371, 4.053]], "Si": [[3.428, 2.025, 0.6], [8.096, 0.548, 0.111], [6.709, 6.64, 0.706], [7.781, 8.449, 8.856], [3.534, 0.421, 8.326], [4.953, 2.498, 6.852], [9.121, 1.979, 5.683], [1.409, 1.815, 4.043], [2.782, 9.431, 0.538], [8.834, 3.17, 10.152], [6.69, 3.789, 4.698], [2.66, 4.385, 3.584], [0.749, 8.055, 5.303], [7.635, 3.884, 7.451], [9.325, 6.354, 7.169], [0.798, 3.255, 1.711], [9.395, 5.64, 1.407]], "Ta": [[2.052, 4.502, 6.774], [3.748, 10.002, 3.094], [8.558, 9.447, 5.813], [2.879, 7.656, 7.938], [7.592, 6.873, 3.884], [5.557, 9.296, 6.218]]}}, "run_times": ["a learned potential's quench at 7 K/ps in LAMMPS, 4 melts to a run, 4 runs (400 atoms): 2,966 to 3,001 s each on 4 vCPUs (AMD EPYC).", "a learned potential's quench of 6 small cells in LAMMPS (82 atoms): 177 s on 4 vCPUs (AMD EPYC).", "r²SCAN relaxation, 6 runs (79 to 82 atoms): 32 to 54 s each on 16 vCPUs (Intel Xeon).", "r²SCAN single point, 6 runs (79 to 82 atoms): 8 to 11 s each on 16 vCPUs (Intel Xeon).", "HSE06 single point, 6 runs (79 to 82 atoms): 16 to 26 s each on 16 vCPUs (Intel Xeon)."]}